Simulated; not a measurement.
{"series": "Ta clusters on a free monolayer of MoS₂, with one top S in 16 missing", "what_changes": "the number of atoms", "about": "These values are gathered from the members' own records, and the series may have further members that aren't given here. A pair of members is compared in the methods that have both. The methods disagree on it if two put it in opposite orders, each by more than any stated margin, and it's otherwise too close to tell if one is within that margin. Signs are counted likewise. A percentage is null where the mean size is within the margin. Agreement between methods doesn't show that they're right.", "quantities": [{"quantity": "binding of the last atom, against a lone adatom, in eV", "methods_and_checks": ["Slab DFT in our DFT code, on the lowest flat and heaped clusters that a search with learned potentials and DFT found. Each semilocal method relaxed those, and any hybrid's or VASP's values are single points. A positive binding is a gain. One that breaks or much stretches a bond of the slab counts as reacted, and is used only where no other was found, or where most clusters react. A cluster is heaped if an atom sits on top of others, or stands over 1.2 Å above one and clearly further from the slab, so an upright one counts. Any other is called flat, and can be tilted, puckered or even three-dimensional. Either may be a saddle. This method missed our own marks against measurements. In r²SCAN+rVV10, dimers' binding on metals had a median error of 47% (0.09 eV; always guessing the measured median gives 34%), too strong in 6 of 14, with the right sign in 10 of 11 changes over 0.1 eV. Lone atoms' binding, nearly all on metals, had a median error of 26% (0.53 eV; always guessing the measured median gives 15%), too strong in 21 of 26, with the right sign in 48 of 62 changes over 0.1 eV. Whether the flat cluster of six is the lower gave the observed wetting in 50 of 59 pairs, and wrongly said 'wets' in 9 and 'does not wet' in 0, while guessing that metals alone are wetted gets 50. No nitride, silica or passivated face was among these. The search can miss a form's lowest cluster, and the slab, its mesh or a sheet's cell can be too small. A search of twice the effort from another seed, on 25 random pairs whose surface mostly stays intact, ended over 0.1 eV lower for 8 of 129 structures and as much higher for 1 (by at most 1.2 eV, or 11% of that one's binding against free atoms). It found 6 forms that the first hadn't, and missed 3. With a denser mesh (and a metal one layer thicker) or a wider sheet, the binding per atom of 12 clusters of four against free atoms moved by at most 0.09 eV (2%). Heaped less flat moved by at most 0.11 eV (10% of its mean size), but for one case whose new search missed the lowest heap, by 2.0 eV."], "members": [{"member": "2 atoms", "note": "The lone adatom sits in the cell's one vacancy, so a binding against lone adatoms or smaller clusters sets one cluster on one vacancy against parts that each have their own. It's far weaker than the binding of an atom that arrives over the perfect sheet, and a negative value doesn't mean that the atoms repel. Its flat form's atoms differ in height by 1.1 Å, so that form isn't a level layer. A reacted structure lies 0.8 eV lower in r²SCAN+rVV10. Its own record lists doubts.", "r²SCAN+rVV10": -1.02, "PBEsol": -0.74, "rev-vdW-DF2": -0.83, "HSE06+D3(BJ)": -1.35}, {"member": "3 atoms", "note": "The lone adatom sits in the cell's one vacancy, so a binding against lone adatoms or smaller clusters sets one cluster on one vacancy against parts that each have their own. It's far weaker than the binding of an atom that arrives over the perfect sheet, and a negative value doesn't mean that the atoms repel. Its flat form's atoms differ in height by 1.2 Å, so that form isn't a level layer. A reacted structure lies 2.8 eV lower in r²SCAN+rVV10. Its own record lists doubts.", "r²SCAN+rVV10": -0.42, "PBEsol": -0.15, "rev-vdW-DF2": -0.17}, {"member": "4 atoms", "note": "The lone adatom sits in the cell's one vacancy, so a binding against lone adatoms or smaller clusters sets one cluster on one vacancy against parts that each have their own. It's far weaker than the binding of an atom that arrives over the perfect sheet, and a negative value doesn't mean that the atoms repel. Its flat form's atoms differ in height by 1.2 Å, so that form isn't a level layer. A reacted structure lies 3.7 eV lower in r²SCAN+rVV10. Its own record lists doubts.", "r²SCAN+rVV10": 0.23, "PBEsol": 0.52, "rev-vdW-DF2": 0.27}, {"member": "5 atoms", "note": "The lone adatom sits in the cell's one vacancy, so a binding against lone adatoms or smaller clusters sets one cluster on one vacancy against parts that each have their own. It's far weaker than the binding of an atom that arrives over the perfect sheet, and a negative value doesn't mean that the atoms repel. Its flat form's atoms differ in height by 1.2 Å, so that form isn't a level layer. A reacted structure lies 3.1 eV lower in r²SCAN+rVV10. Its own record lists doubts.", "r²SCAN+rVV10": -0.54, "PBEsol": -0.38, "rev-vdW-DF2": 0.0}, {"member": "6 atoms", "note": "The lone adatom sits in the cell's one vacancy, so a binding against lone adatoms or smaller clusters sets one cluster on one vacancy against parts that each have their own. It's far weaker than the binding of an atom that arrives over the perfect sheet, and a negative value doesn't mean that the atoms repel. Its flat form's atoms differ in height by 1.9 Å, so that form isn't a level layer. A reacted structure lies 1.6 eV lower in r²SCAN+rVV10. Its own record lists doubts.", "r²SCAN+rVV10": 0.96, "PBEsol": 1.25, "rev-vdW-DF2": 0.9}], "agreement": {"margin": 0.05, "all methods": {"on_each_member's_sign": {"agree": 4, "disagree": 0, "too_close_to_tell": 1}, "on_each_pair's_order": {"agree": 9, "disagree": 1}}, "PBEsol against r²SCAN+rVV10": {"on_each_member's_sign": {"agree": 5, "disagree": 0}, "on_each_pair's_order": {"agree": 10, "disagree": 0}, "mean_difference": 0.258, "mean_absolute_difference_as_percent_of_the_mean_size": 40.7, "mean_absolute_difference_in_changes_between_members_as_percent_of_their_mean_size": 5.9}, "rev-vdW-DF2 against r²SCAN+rVV10": {"on_each_member's_sign": {"agree": 4, "disagree": 0, "too_close_to_tell": 1}, "on_each_pair's_order": {"agree": 9, "disagree": 1}, "mean_difference": 0.192, "mean_absolute_difference_as_percent_of_the_mean_size": 34.1, "mean_absolute_difference_in_changes_between_members_as_percent_of_their_mean_size": 29.8}}}, {"quantity": "energy per atom over the bulk metal, in eV", "methods_and_checks": ["Slab DFT in our DFT code, on the lowest flat and heaped clusters that a search with learned potentials and DFT found. Each semilocal method relaxed those, and any hybrid's or VASP's values are single points. A positive binding is a gain. One that breaks or much stretches a bond of the slab counts as reacted, and is used only where no other was found, or where most clusters react. A cluster is heaped if an atom sits on top of others, or stands over 1.2 Å above one and clearly further from the slab, so an upright one counts. Any other is called flat, and can be tilted, puckered or even three-dimensional. Either may be a saddle. This method missed our own marks against measurements. In r²SCAN+rVV10, dimers' binding on metals had a median error of 47% (0.09 eV; always guessing the measured median gives 34%), too strong in 6 of 14, with the right sign in 10 of 11 changes over 0.1 eV. Lone atoms' binding, nearly all on metals, had a median error of 26% (0.53 eV; always guessing the measured median gives 15%), too strong in 21 of 26, with the right sign in 48 of 62 changes over 0.1 eV. Whether the flat cluster of six is the lower gave the observed wetting in 50 of 59 pairs, and wrongly said 'wets' in 9 and 'does not wet' in 0, while guessing that metals alone are wetted gets 50. No nitride, silica or passivated face was among these. The search can miss a form's lowest cluster, and the slab, its mesh or a sheet's cell can be too small. A search of twice the effort from another seed, on 25 random pairs whose surface mostly stays intact, ended over 0.1 eV lower for 8 of 129 structures and as much higher for 1 (by at most 1.2 eV, or 11% of that one's binding against free atoms). It found 6 forms that the first hadn't, and missed 3. With a denser mesh (and a metal one layer thicker) or a wider sheet, the binding per atom of 12 clusters of four against free atoms moved by at most 0.09 eV (2%). Heaped less flat moved by at most 0.11 eV (10% of its mean size), but for one case whose new search missed the lowest heap, by 2.0 eV."], "members": [{"member": "2 atoms", "note": "Its flat form's atoms differ in height by 1.1 Å, so that form isn't a level layer. A reacted structure lies 0.8 eV lower in r²SCAN+rVV10. Its own record lists doubts.", "r²SCAN+rVV10": 2.54, "PBEsol": 2.5, "rev-vdW-DF2": 2.47}, {"member": "3 atoms", "note": "Its flat form's atoms differ in height by 1.2 Å, so that form isn't a level layer. A reacted structure lies 2.8 eV lower in r²SCAN+rVV10. Its own record lists doubts.", "r²SCAN+rVV10": 2.51, "PBEsol": 2.43, "rev-vdW-DF2": 2.39}, {"member": "4 atoms", "note": "Its flat form's atoms differ in height by 1.2 Å, so that form isn't a level layer. A reacted structure lies 3.7 eV lower in r²SCAN+rVV10. Its own record lists doubts.", "r²SCAN+rVV10": 2.33, "PBEsol": 2.23, "rev-vdW-DF2": 2.23}, {"member": "5 atoms", "note": "Its flat form's atoms differ in height by 1.2 Å, so that form isn't a level layer. A reacted structure lies 3.1 eV lower in r²SCAN+rVV10. Its own record lists doubts.", "r²SCAN+rVV10": 2.38, "PBEsol": 2.28, "rev-vdW-DF2": 2.2}, {"member": "6 atoms", "note": "Its flat form's atoms differ in height by 1.9 Å, so that form isn't a level layer. A reacted structure lies 1.6 eV lower in r²SCAN+rVV10. Its own record lists doubts.", "r²SCAN+rVV10": 2.16, "PBEsol": 2.05, "rev-vdW-DF2": 2.02}], "agreement": {"margin": 0.04, "all methods": {"on_each_member's_sign": {"agree": 5, "disagree": 0}, "on_each_pair's_order": {"agree": 8, "disagree": 0, "too_close_to_tell": 2}}, "PBEsol against r²SCAN+rVV10": {"on_each_member's_sign": {"agree": 5, "disagree": 0}, "on_each_pair's_order": {"agree": 9, "disagree": 0, "too_close_to_tell": 1}, "mean_difference": -0.086, "mean_absolute_difference_as_percent_of_the_mean_size": 3.6, "mean_absolute_difference_in_changes_between_members_as_percent_of_their_mean_size": 17.0}, "rev-vdW-DF2 against r²SCAN+rVV10": {"on_each_member's_sign": {"agree": 5, "disagree": 0}, "on_each_pair's_order": {"agree": 8, "disagree": 0, "too_close_to_tell": 2}, "mean_difference": -0.122, "mean_absolute_difference_as_percent_of_the_mean_size": 5.1, "mean_absolute_difference_in_changes_between_members_as_percent_of_their_mean_size": 27.7}}}, {"quantity": "heaped less flat, for the whole cluster (positive if flat is lower), in eV", "methods_and_checks": ["Slab DFT in our DFT code, on the lowest flat and heaped clusters that a search with learned potentials and DFT found. Each semilocal method relaxed those, and any hybrid's or VASP's values are single points. A positive binding is a gain. One that breaks or much stretches a bond of the slab counts as reacted, and is used only where no other was found, or where most clusters react. A cluster is heaped if an atom sits on top of others, or stands over 1.2 Å above one and clearly further from the slab, so an upright one counts. Any other is called flat, and can be tilted, puckered or even three-dimensional. Either may be a saddle. This method missed our own marks against measurements. In r²SCAN+rVV10, dimers' binding on metals had a median error of 47% (0.09 eV; always guessing the measured median gives 34%), too strong in 6 of 14, with the right sign in 10 of 11 changes over 0.1 eV. Lone atoms' binding, nearly all on metals, had a median error of 26% (0.53 eV; always guessing the measured median gives 15%), too strong in 21 of 26, with the right sign in 48 of 62 changes over 0.1 eV. Whether the flat cluster of six is the lower gave the observed wetting in 50 of 59 pairs, and wrongly said 'wets' in 9 and 'does not wet' in 0, while guessing that metals alone are wetted gets 50. No nitride, silica or passivated face was among these. The search can miss a form's lowest cluster, and the slab, its mesh or a sheet's cell can be too small. A search of twice the effort from another seed, on 25 random pairs whose surface mostly stays intact, ended over 0.1 eV lower for 8 of 129 structures and as much higher for 1 (by at most 1.2 eV, or 11% of that one's binding against free atoms). It found 6 forms that the first hadn't, and missed 3. With a denser mesh (and a metal one layer thicker) or a wider sheet, the binding per atom of 12 clusters of four against free atoms moved by at most 0.09 eV (2%). Heaped less flat moved by at most 0.11 eV (10% of its mean size), but for one case whose new search missed the lowest heap, by 2.0 eV."], "members": [{"member": "3 atoms", "note": "Its flat form's atoms differ in height by 1.2 Å, so that form isn't a level layer. A reacted structure lies 2.8 eV lower in r²SCAN+rVV10. Its own record lists doubts.", "r²SCAN+rVV10": 1.01, "PBEsol": 1.04, "rev-vdW-DF2": 0.86}, {"member": "4 atoms", "note": "Its flat form's atoms differ in height by 1.2 Å, so that form isn't a level layer. A reacted structure lies 3.7 eV lower in r²SCAN+rVV10. Its own record lists doubts.", "r²SCAN+rVV10": 0.89, "PBEsol": 0.93, "rev-vdW-DF2": 0.57, "HSE06+D3(BJ)": 1.14}, {"member": "5 atoms", "note": "Its flat form's atoms differ in height by 1.2 Å, so that form isn't a level layer. A reacted structure lies 3.1 eV lower in r²SCAN+rVV10. Its own record lists doubts.", "r²SCAN+rVV10": -0.76, "PBEsol": -0.63, "rev-vdW-DF2": -1.11}, {"member": "6 atoms", "note": "Its flat form's atoms differ in height by 1.9 Å, so that form isn't a level layer. A reacted structure lies 1.6 eV lower in r²SCAN+rVV10. Its own record lists doubts.", "r²SCAN+rVV10": -1.76, "PBEsol": -1.7, "rev-vdW-DF2": -1.87, "HSE06+D3(BJ)": -1.44}], "agreement": {"margin": 0.05, "all methods": {"on_each_member's_sign": {"agree": 4, "disagree": 0}, "on_each_pair's_order": {"agree": 6, "disagree": 0}}, "PBEsol against r²SCAN+rVV10": {"on_each_member's_sign": {"agree": 4, "disagree": 0}, "on_each_pair's_order": {"agree": 6, "disagree": 0}, "mean_difference": 0.065, "mean_absolute_difference_as_percent_of_the_mean_size": 5.9, "mean_absolute_difference_in_changes_between_members_as_percent_of_their_mean_size": 3.2}, "rev-vdW-DF2 against r²SCAN+rVV10": {"on_each_member's_sign": {"agree": 4, "disagree": 0}, "on_each_pair's_order": {"agree": 6, "disagree": 0}, "mean_difference": -0.233, "mean_absolute_difference_as_percent_of_the_mean_size": 21.0, "mean_absolute_difference_in_changes_between_members_as_percent_of_their_mean_size": 8.9}, "HSE06+D3(BJ) against r²SCAN+rVV10": {"on_each_member's_sign": {"agree": 2, "disagree": 0}, "on_each_pair's_order": {"agree": 1, "disagree": 0}, "mean_difference": 0.285, "mean_absolute_difference_as_percent_of_the_mean_size": 21.5, "mean_absolute_difference_in_changes_between_members_as_percent_of_their_mean_size": 2.6}}}]}